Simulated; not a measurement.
{"title": "Electromigration barriers: the Ca antisite with a vacancy in CaSi2", "crystal": {"formula": "CaSi2", "structure": "space group R-3m", "space group": "R-3m (166)", "r²SCAN conventional cell's edges in Å, and its angles": [3.869, 3.869, 30.319, 90.0, 90.0, 120.0]}, "method": "Plane-wave PAW DFT in our DFT code, in a periodic cell of 150 sites, at the perfect crystal's lattice at 0 K, with no spin–orbit coupling or zero-point energy. The learned potential PET-MAD proposed the starting structures, and gives none of the values. Structures and vibrations are r²SCAN's, without spin, with 0.25 eV of Gaussian smearing and k-points about 0.21 Å⁻¹ apart. Energies are single points on an interpolated mesh that is three times as fine, extrapolated from 0.15 eV of smearing to none, each with a search for lower electronic and magnetic states at 0.32 Å⁻¹. PBEsol and RPBE take those structures, scaled to their own volumes of the crystal. The smooth cutoff's middle is 360 eV in r²SCAN and 360 eV in the others. Each energy is corrected to zero pressure, by r²SCAN's stress and bulk modulus. In our usual cell, of 96 sites, the defect came too near its own image, so the whole search was repeated in this wider one. The runs below include every cell's, and our tests of size began from the usual cells. The chemical potentials, and the isolated defects of its binding energy, come from a bulk cell of 96 sites. The vibrations of the saddle of hop 2, the saddle of hop 11, the saddle of hop 14 and the saddle of hop 15 were run separately, in 86 minutes on an H100, and aren't among its listed runs.", "lab_check": "This method missed its lab check. The main method differed from the measured values of 12 energies of vacancies' formation and migration by 12% on average; 5 elements' activation energies of self-diffusion by 3% on average; 5 elements' diffusion coefficients at high temperatures by a factor of 6.9 on average (all too low); 7 tracers' activation energies in compounds by 27% on average (5 too high); and 4 tracers' diffusion coefficients in compounds by a factor of 110 on average (all too low). Those are in Al, Co, Cu, Mo, MoSi2, Ni2Si, Ni3Al, NiAl, TiAl and W, and we found no firm value for Ru, Rh or Ir. Only the compounds' tracers were outside our limits. Compounds were taken as exactly stoichiometric, though a slight excess of one element can move their energies by more than these misses.", "our_tests": "In r²SCAN, in five or six crystals of high symmetry, cells of over twice the size moved 24 single defects' formation energies by 2% on average (0.13 eV at most), and 10 vacancies' barriers by 2% (0.08 eV). One of those cells' 9 searches for an interstitial missed its lowest form, by 0.2 eV. Denser k-points moved such energies by under 1% on average, and prefactors by up to threefold. A second search, on another potential, repeated 20 of 20 defects' barriers, and VASP's single points differed on 13 by under 1% on average (0.04 eV at most). A search can still miss a lower form or route. ", "about": "As this defect travels it carries 1 Ca atom with it and 2 Si atoms the other way. A migration barrier is the highest saddle of the lowest route found on which the defect advances without end, over the lowest form that has the same atoms, which needn't lie on that route. How much it carries depends on its number too, so the activation energy adds its formation energy, with atoms taken from or given to the bulk. That is an effective energy at 300 °C, with the chemical potentials that the bulk's single defects set at the exact composition. Rates are from classical harmonic transition-state theory, with the forms in equilibrium with each other, and are poor for barriers under about 0.15 eV. All methods use r²SCAN's vibrations of all the free atoms, in which any mode under 1.0 THz counts as that, but for a saddle's unstable one. Diffusion is that of a walk on the listed hops. A hop with no prefactor of its own takes that of r²SCAN's limiting one, and a form with no vibrations of its own takes the entropy of r²SCAN's lowest. The walk's count of parallel paths can be threefold off. The temperatures stand for a working chip, an accelerated test and the hottest step in making its wiring, at zero pressure. The current's force isn't calculated here. Lengths are in Å, volumes in Å³, charges in e and moments in μB. Directions have three indices. Bader charges are rough, and are left out where the program found their basins unstable.", "search": {"about": "The potential tried hops of near atoms of either element into an empty site, and of two in a chain where one alone fell back. The defect had to stay within about 5 Å across, with at most three further misplaced atoms or empty sites. It sought no saddle over 7 eV. r²SCAN screened the likely hops by single points, and refined the lowest routes by climbing-image elastic bands.", "on the potential": {"forms": 219, "elastic bands": 1998}, "in r²SCAN": {"single points": 61, "relaxations": 19, "elastic bands": 22}}, "effective formation energy of its lowest form, eV": {"r²SCAN": 2.81, "PBEsol": 3.05, "RPBE": 2.45, "spread": "0.60 eV, or 22% of their mean size"}, "binding energy of form 1 against its parts far apart (Si vacancy and Ca on Si's site), in eV, positive if bound": {"r²SCAN": 2.24, "PBEsol": 2.09, "RPBE": 2.06}, "supercell": [[9.6727, 5.5846, -10.1064], [-9.6727, 5.5846, -10.1064], [0.0, 11.1691, 10.1064]], "perfect crystal, in r²SCAN": {"Si": {"mean Bader charge": -0.67, "mean Bader volume": 25.48}, "Ca": {"mean Bader charge": 1.35, "mean Bader volume": 14.6}}, "forms, with energies over each method's lowest": [{"form": 1, "energy, eV": {"r²SCAN": 0.0, "PBEsol": 0.0, "RPBE": 0.0}, "in r²SCAN": {"parts": [{"part": "Si vacancy", "site's multiplicity and symmetry": "6, 3m", "neighbours": {"Ca": "1 at 1.19", "Si": "2 at 2.25"}, "neighbours in the perfect cell": {"Si": "3 at 2.38"}, "neighbours' mean Bader charges": {"Ca": 1.17, "Si": -1.13}}, {"part": "Ca on Si's site", "site's multiplicity and symmetry": "6, 3m", "neighbours": {"Si": "4 at 2.87", "Ca": "4 at 3.31"}, "Bader charge": 1.17, "Bader volume": 16.1}], "the parts' distances from each other, from an antisite's lattice site": [2.38], "other atoms far off any site, with that distance": [["Ca", 1.19]], "structure": {"elements, in order": "Si98Ca51", "positions": [[3.8754, 11.1726, -9.6962], [-5.8051, 5.5838, -4.5894], [-5.7521, 16.7834, -5.5821], [0.0259, 11.2118, -0.3665], [0.0215, 11.135, -9.702], [-0.0001, 11.1516, -14.7126], [0.0069, 11.1648, 4.5572], [-2.0413, 16.7118, -10.3185], [-1.9237, 5.596, 0.4142], [-1.9295, 5.5875, -4.5638], [-1.9373, 16.7466, -5.5382], [-1.9518, 14.5268, -0.3996], [-1.8689, 14.4345, -9.74], [7.7721, 8.9145, -4.6019], [-1.9354, 3.3547, -5.5315], [5.7137, 14.4493, -0.2123], [-3.8539, 8.9387, 0.4135], [-3.8641, 8.9384, -4.5638], [-3.8766, 8.9366, -15.6442], [-3.8755, 6.6978, -10.5172], [5.7508, 12.2558, -4.523], [-3.8677, 6.7024, -5.5174], [-5.8063, 10.0337, -10.5062], [3.8271, 15.7363, 0.3656], [3.868, 15.6765, -4.602], [-5.801, 10.0495, -5.5312], [1.9837, 7.8195, -0.3653], [1.9159, 7.8541, -9.7019], [1.9196, 18.9959, -4.6061], [-7.7384, 13.411, -5.549], [1.9475, 16.7524, -10.521], [1.9289, 5.5726, 0.4147], [1.9332, 5.5979, -4.5587], [1.9234, 16.7613, -5.5478], [1.8689, 14.6055, -0.367], [1.9521, 14.5129, -9.7066], [-7.737, 8.9315, -4.575], [1.9008, 3.3714, -5.5048], [-0.0315, 20.0859, -10.5141], [0.0307, 8.954, 0.4077], [0.0246, 8.9499, -4.532], [-0.0246, 8.9209, -15.6809], [-0.0209, 6.7359, -10.5107], [-0.025, 17.8283, -9.7399], [-0.0069, 6.7059, 5.5492], [0.0001, 6.7191, -5.5002], [7.7433, 6.7134, -10.5208], [-1.9472, 12.2869, 0.4144], [-1.9239, 12.2784, -4.559], [-1.9335, 12.2725, -15.654], [-1.9151, 10.0165, -10.5109], [7.6891, 15.6363, 0.3667], [-1.9344, 10.0439, 5.5489], [-1.9195, 10.0439, -5.5006], [-3.8273, 13.3029, -10.4714], [5.8062, 7.8371, -9.7064], [-3.8717, 13.406, 5.5312], [-3.8683, 13.3635, -5.505], [-3.8699, 11.1672, -0.4049], [-3.8419, 11.0917, -9.6818], [5.8047, 5.5861, -4.5802], [5.8199, 16.7626, -5.5239], [-5.8193, 14.5164, -0.4138], [3.96, 9.0069, 0.2141], [3.8767, 8.9343, -4.5684], [3.8643, 8.9323, -15.6494], [3.8425, 6.7783, -10.531], [-5.8027, 12.2879, 0.4044], [-5.8198, 12.2773, -4.5826], [3.8674, 6.7003, -5.5257], [-7.7495, 6.6897, -10.5205], [2.0415, 12.3296, 0.2152], [1.937, 12.2933, -4.5683], [1.9294, 12.2833, -15.6492], [1.9465, 10.0591, -10.53], [-7.7618, 15.6234, 0.3956], [1.9691, 10.0721, 5.4745], [1.9455, 10.0587, -5.5041], [-0.0021, 4.4675, -0.4046], [-0.0525, 15.6984, 0.4243], [0.0017, 15.6371, -4.5806], [0.0158, 15.6467, -15.63], [0.053, 13.3418, -10.5308], [0.0017, 2.2336, 0.4047], [-0.0156, 13.3932, 5.5238], [-0.0021, 13.4024, -5.5259], [5.814, 10.0695, -10.5145], [-3.8893, 15.6364, 0.4078], [-3.8658, 15.6249, -4.5836], [5.8123, 10.0438, -5.5227], [3.8891, 13.403, -10.5145], [-5.8144, 7.8009, -9.6986], [3.8604, 13.4116, 5.523], [3.8657, 13.4149, -5.523], [-1.9115, 7.8315, -0.396], [-1.9464, 7.8113, -9.6829], [-1.9455, 18.9811, -4.6022], [7.7027, 13.3823, -5.4738], [-5.8056, 16.7525, -2.4383], [-5.8219, 5.5739, -7.6828], [-0.0029, 11.1555, 7.666], [-0.0313, 11.1487, -17.8158], [-1.9366, 16.7567, -2.4321], [-1.9573, 5.5918, -7.6565], [-1.9358, 3.3548, -2.4302], [7.7477, 8.9387, -7.6849], [-3.8673, 8.9318, -12.5384], [-3.8742, 8.9117, -7.6563], [-3.8513, 6.7118, -2.4239], [5.805, 12.287, -7.6685], [-5.8009, 10.0489, -2.4299], [3.8768, 15.6434, -7.6852], [-7.7512, 13.4074, -2.4404], [1.9015, 18.971, -7.7097], [1.9079, 16.8047, -2.4281], [1.904, 5.6331, -7.6783], [1.925, 3.3471, -2.4215], [-7.7369, 8.9309, -7.6764], [0.0044, 8.9376, -12.563], [-0.0043, 8.933, -7.6501], [0.0313, 6.7218, -2.3967], [0.0026, 6.7153, 2.4405], [-1.9036, 12.2375, -12.5343], [-1.9079, 12.2355, -7.6783], [-1.9013, 10.0687, -2.3969], [-1.9219, 10.0475, 2.4404], [-3.8769, 13.3965, -2.4215], [-3.8718, 13.4064, 2.4297], [5.7941, 16.7428, -2.3695], [5.7946, 5.5839, -7.6966], [3.8741, 8.9587, -12.5567], [3.8675, 8.939, -7.6743], [3.8778, 6.7029, -2.4091], [-5.794, 12.2975, -7.7376], [1.9571, 12.2785, -12.5566], [1.9366, 12.283, -7.6745], [2.0142, 10.0976, -2.3326], [1.9961, 10.0873, 2.341], [-0.0146, 15.6343, -12.4757], [-0.0049, 15.6296, -7.6967], [0.0049, 13.41, -2.4099], [0.0146, 13.4055, 2.3691], [5.9244, 9.834, -2.4831], [-3.7412, 15.4249, -7.6239], [3.7409, 13.6165, -2.4837], [3.7498, 13.6199, 2.4825], [7.677, 13.3674, -2.3414], [-2.0147, 18.9417, -7.7737], [4.8364, 11.7293, -0.0056]]}}}, {"form": 2, "energy, eV": {"r²SCAN": 1.57, "PBEsol": 1.49, "RPBE": 1.4}, "in r²SCAN": {"parts": [{"part": "Si vacancy", "site's multiplicity and symmetry": "6, 3m"}, {"part": "Ca on Si's site", "site's multiplicity and symmetry": "6, 3m"}], "the parts' distances from each other, from an antisite's lattice site": [2.43], "other atoms far off any site, with that distance": [["Ca", 1.21]]}}, {"form": 3, "energy, eV": {"r²SCAN": 2.25, "PBEsol": 2.11, "RPBE": 2.04}, "in r²SCAN": {"parts": [{"part": "Si vacancy", "site's multiplicity and symmetry": "6, 3m"}, {"part": "Ca on Si's site", "site's multiplicity and symmetry": "6, 3m"}], "the parts' distances from each other, from an antisite's lattice site": [5.97], "other atoms far off any site, with that distance": [["Ca", 0.84], ["Si", 0.69]]}}, {"form": 4, "energy, eV": {"r²SCAN": 2.26, "PBEsol": 2.08, "RPBE": 2.06}, "in r²SCAN": {"parts": [{"part": "Si vacancy", "site's multiplicity and symmetry": "6, 3m"}, {"part": "Ca on Si's site", "site's multiplicity and symmetry": "6, 3m"}], "the parts' distances from each other, from an antisite's lattice site": [5.97], "other atoms far off any site, with that distance": [["Ca", 0.87], ["Si", 0.69]]}}, {"form": 5, "energy, eV": {"r²SCAN": 2.26, "PBEsol": 2.18, "RPBE": 2.04}, "in r²SCAN": {"parts": [{"part": "Si vacancy", "site's multiplicity and symmetry": "6, 3m"}, {"part": "Ca on Si's site", "site's multiplicity and symmetry": "6, 3m"}], "the parts' distances from each other, from an antisite's lattice site": [4.54], "other atoms far off any site, with that distance": [["Ca", 0.81], ["Si", 0.69]]}}, {"form": 6, "energy, eV": {"r²SCAN": 2.32, "PBEsol": 2.24, "RPBE": 2.11}, "in r²SCAN": {"parts": [{"part": "Si vacancy", "site's multiplicity and symmetry": "6, 3m"}, {"part": "Ca on Si's site", "site's multiplicity and symmetry": "6, 3m"}], "the parts' distances from each other, from an antisite's lattice site": [4.54], "other atoms far off any site, with that distance": [["Ca", 0.85], ["Si", 0.67]]}}, {"form": 7, "energy, eV": {"r²SCAN": 2.33, "PBEsol": 2.21, "RPBE": 2.07}, "in r²SCAN": {"parts": [{"part": "Si vacancy", "site's multiplicity and symmetry": "6, 3m"}, {"part": "Ca on Si's site", "site's multiplicity and symmetry": "6, 3m"}], "the parts' distances from each other, from an antisite's lattice site": [5.59]}}, {"form": 8, "energy, eV": {"r²SCAN": 2.34, "PBEsol": 2.22, "RPBE": 2.08}, "in r²SCAN": {"parts": [{"part": "Si vacancy", "site's multiplicity and symmetry": "6, 3m"}, {"part": "Ca on Si's site", "site's multiplicity and symmetry": "6, 3m"}], "the parts' distances from each other, from an antisite's lattice site": [6.34]}}, {"form": 9, "energy, eV": {"r²SCAN": 2.41, "PBEsol": 2.12, "RPBE": 2.07}, "in r²SCAN": {"parts": [{"part": "Si vacancy", "site's multiplicity and symmetry": "6, 3m"}, {"part": "Ca on Si's site", "site's multiplicity and symmetry": "6, 3m"}], "the parts' distances from each other, from an antisite's lattice site": [5.59], "other atoms far off any site, with that distance": [["Si", 1.28], ["Ca", 0.88]]}}, {"form": 10, "energy, eV": {"r²SCAN": 2.5, "PBEsol": 2.42, "RPBE": 2.21}, "in r²SCAN": {"parts": [{"part": "Si vacancy", "site's multiplicity and symmetry": "6, 3m"}, {"part": "Si vacancy", "site's multiplicity and symmetry": "6, 3m"}, {"part": "Ca on Si's site", "site's multiplicity and symmetry": "6, 3m"}, {"part": "Si interstitial", "neighbours": {"Si": "1 at 2.28, 1 at 2.39", "Ca": "1 at 2.73, 1 at 2.82, 1 at 2.86, 1 at 2.95"}}], "the parts' distances from each other, from an antisite's lattice site": [5.97, 2.38, 4.15, 3.87, 2.33, 2.3], "other atoms far off any site, with that distance": [["Ca", 1.08], ["Si", 0.75]]}}, {"form": 11, "energy, eV": {"r²SCAN": 3.01, "PBEsol": 2.67, "RPBE": 2.66}, "in r²SCAN": {"parts": [{"part": "Si vacancy", "site's multiplicity and symmetry": "6, 3m"}, {"part": "Ca on Si's site", "site's multiplicity and symmetry": "6, 3m"}], "the parts' distances from each other, from an antisite's lattice site": [2.43], "other atoms far off any site, with that distance": [["Si", 1.86], ["Ca", 0.89]]}}, {"form": 12, "energy, eV": {"r²SCAN": 3.94, "PBEsol": 3.84, "RPBE": 3.57}, "in r²SCAN": {"parts": [{"part": "Si vacancy", "site's multiplicity and symmetry": "6, 3m"}, {"part": "Ca on Si's site", "site's multiplicity and symmetry": "6, 3m"}], "the parts' distances from each other, from an antisite's lattice site": [5.59], "other atoms far off any site, with that distance": [["Ca", 0.82], ["Si", 0.61]]}}], "hops, with energies likewise": [{"hop": 1, "from form": 4, "to form": 3, "moves": ["Ca goes 1.23 Å along about ⟨010⟩, from off the sites to Si's site", "Si goes 0.88 Å along about ⟨-221⟩"], "saddle, eV": {"r²SCAN": 2.39, "PBEsol": 2.28, "RPBE": 2.17}}, {"hop": 2, "from form": 6, "to form": 5, "moves": ["Ca goes 1.25 Å along about ⟨010⟩, from off the sites to Si's site", "Si goes 0.9 Å"], "saddle, eV": {"r²SCAN": 2.42, "PBEsol": 2.4, "RPBE": 2.21}, "r²SCAN Vineyard prefactor from form 1, THz": 100.0}, {"hop": 3, "from form": 1, "to form": 4, "moves": ["Si goes 2.13 Å, from Si's site to Si's site", "Si goes 1.87 Å, from Si's site to Si's site", "Ca goes 1.83 Å"], "saddle, eV": {"r²SCAN": 2.47, "PBEsol": 2.11, "RPBE": 2.19}}, {"hop": 4, "from form": 1, "to form": 3, "moves": ["Si goes 2.21 Å, from Si's site to Si's site", "Si goes 2.0 Å, from Si's site to Si's site", "Ca goes 1.82 Å, from off the sites to Si's site"], "saddle, eV": {"r²SCAN": 2.49, "PBEsol": 2.15, "RPBE": 2.19}}, {"hop": 5, "from form": 10, "to form": 1, "moves": ["Si goes 2.3 Å, from off the sites to Si's site"], "saddle, eV": {"r²SCAN": 2.61, "PBEsol": 2.39, "RPBE": 2.29}}, {"hop": 6, "from form": 1, "to form": 1, "moves": ["Si goes 3.66 Å along about ⟨110⟩, from Si's site to Si's site", "Ca goes 3.24 Å, from Ca's site to off the sites", "Ca goes 3.23 Å, from off the sites to Ca's site"], "saddle, eV": {"r²SCAN": 2.69, "PBEsol": 2.56, "RPBE": 2.55}, "r²SCAN Vineyard prefactor from form 1, THz": 280.0}, {"hop": 7, "from form": 8, "to form": 7, "moves": ["Si goes 1.87 Å, from Si's site to Si's site"], "saddle, eV": {"r²SCAN": 2.75, "PBEsol": 2.33, "RPBE": 2.38}}, {"hop": 8, "from form": 6, "to form": 1, "moves": ["Si goes 2.34 Å, from Si's site to Si's site", "Si goes 2.25 Å, from Si's site to Si's site"], "saddle, eV": {"r²SCAN": 2.78, "PBEsol": 2.28, "RPBE": 2.38}, "r²SCAN Vineyard prefactor from form 1, THz": 1400.0}, {"hop": 9, "from form": 5, "to form": 1, "moves": ["Si goes 2.24 Å, from Si's site to Si's site", "Si goes 2.22 Å, from Si's site to Si's site", "Ca goes 1.78 Å, from Si's site to off the sites"], "saddle, eV": {"r²SCAN": 2.8, "PBEsol": 2.37, "RPBE": 2.45}, "r²SCAN Vineyard prefactor from form 1, THz": 850.0}, {"hop": 10, "from form": 1, "to form": 1, "moves": ["Si goes 2.36 Å, from Si's site to Si's site", "Si goes 2.36 Å, from Si's site to Si's site", "Ca swings aside and back"], "saddle, eV": {"r²SCAN": 2.83, "PBEsol": 2.34, "RPBE": 2.5}}, {"hop": 11, "from form": 6, "to form": 1, "moves": ["Si goes 2.25 Å, from Si's site to Si's site", "Si goes 2.16 Å, from Si's site to Si's site", "Ca goes 1.78 Å"], "saddle, eV": {"r²SCAN": 2.86, "PBEsol": 2.44, "RPBE": 2.53}, "r²SCAN Vineyard prefactor from form 1, THz": 960.0}, {"hop": 12, "from form": 2, "to form": 11, "moves": ["Si goes 1.88 Å along about ⟨01-2⟩, from Si's site to off the sites"], "saddle, eV": {"r²SCAN": 3.07, "PBEsol": 2.85, "RPBE": 2.77}}, {"hop": 13, "from form": 12, "to form": 9, "moves": ["Ca goes 2.86 Å, from Si's site to Ca's site", "Ca goes 2.57 Å along about ⟨211⟩, from Ca's site to off the sites", "Si goes 1.15 Å, from Si's site to off the sites", "Si goes 0.94 Å"], "saddle, eV": {"r²SCAN": 3.93, "PBEsol": 3.89, "RPBE": 3.57}}, {"hop": 14, "from form": 7, "to form": 9, "moves": ["Ca goes 3.72 Å along about ⟨112⟩, from Si's site to Ca's site", "Ca goes 2.96 Å along about ⟨211⟩, from Ca's site to off the sites", "Si goes 1.03 Å, from Si's site to off the sites"], "saddle, eV": {"r²SCAN": 4.32, "PBEsol": 3.99, "RPBE": 3.97}, "r²SCAN Vineyard prefactor from form 1, THz": 400.0}, {"hop": 15, "from form": 1, "to form": 9, "moves": ["Si goes 5.68 Å, from Si's site to Si's site", "Ca goes 2.8 Å along about ⟨12-1⟩, from Ca's site to off the sites", "Ca goes 2.7 Å, from off the sites to Ca's site", "Si goes 2.31 Å, from Si's site to Si's site", "Si swings aside and back"], "saddle, eV": {"r²SCAN": 4.43, "PBEsol": 4.18, "RPBE": 3.81}, "r²SCAN Vineyard prefactor from form 1, THz": 1000.0}, {"hop": 16, "from form": 8, "to form": 11, "moves": ["Si goes 2.99 Å along about ⟨12-2⟩, from Si's site to off the sites", "Ca goes 1.66 Å, from Si's site to off the sites"], "saddle, eV": {"r²SCAN": 4.54, "PBEsol": 3.8, "RPBE": 3.99}, "r²SCAN Vineyard prefactor from form 1, THz": 16000.0}], "directions": {"in the basal plane": {"the hops in one period of r²SCAN's route, each in some orientation and sense": [6, 6], "limiting hop": {"r²SCAN": 6, "PBEsol": 9, "RPBE": 8}, "migration barrier, eV": {"r²SCAN": 2.69, "PBEsol": 2.37, "RPBE": 2.38, "spread": "0.31 eV, or 13% of their mean size"}, "activation energy, with its formation, eV": {"r²SCAN": 5.49, "PBEsol": 5.42, "RPBE": 4.83, "spread": "0.66 eV, or 13% of their mean size"}, "r²SCAN migration volume": -0.8, "rates": {"r²SCAN unstable mode, i THz": 1.4, "r²SCAN Vineyard prefactor from form 1, in the fixed cell, THz": 280.0, "prefactor with thermal expansion, as used, THz": 240.0, "prefactor in a method with another limiting hop or lowest form, from r²SCAN's vibrations of those, with thermal expansion, as used, THz": {"PBEsol": 720.0, "RPBE": 1200.0}, "log10 of the passages over one such saddle each way, per second, over the number of defects in the lowest form": {"100 °C": {"r²SCAN": -21.9, "PBEsol": -17.2, "RPBE": -17.1, "spread": 4.8}, "300 °C": {"r²SCAN": -9.2, "PBEsol": -6.0, "RPBE": -5.9, "spread": 3.3}, "400 °C": {"r²SCAN": -5.7, "PBEsol": -2.9, "RPBE": -2.8, "spread": 2.9}}}, "log10 of the defect's own diffusion coefficient at 300 °C, in cm²/s": {"r²SCAN": -24.5, "PBEsol": -21.4, "RPBE": -21.6}, "limiting saddle, in r²SCAN": {"moving atoms": [{"element": "Si", "off the straight line": 1.23, "neighbours": {"Si": "1 at 2.31", "Ca": "2 at 2.96, 2 at 3.06, 1 at 3.14, 2 at 3.38"}, "Bader charge": -1.25, "Bader volume": 32.6}, {"element": "Ca", "off the straight line": 1.06, "neighbours": {"Si": "1 at 2.83, 1 at 2.96, 2 at 3.20, 1 at 3.34, 1 at 3.54", "Ca": "1 at 2.97, 1 at 2.99, 1 at 3.18"}, "Bader charge": 1.25, "Bader volume": 15.4}, {"element": "Ca", "off the straight line": 1.06, "neighbours": {"Si": "1 at 2.83, 1 at 2.96, 2 at 3.20, 1 at 3.34, 1 at 3.54", "Ca": "1 at 2.97, 1 at 2.99, 1 at 3.18"}, "Bader charge": 1.25, "Bader volume": 15.4}], "structure": {"elements, in order": "Si98Ca51", "positions": [[3.8655, 11.1776, -9.6659], [-5.8216, 5.5997, -4.5925], [-5.7992, 16.7538, -5.568], [0.0141, 11.1854, -0.3667], [0.0095, 11.163, -9.6768], [-0.0106, 11.1584, -14.7174], [-0.0192, 11.1614, 4.6049], [-1.8835, 16.7243, -10.4393], [-1.9521, 5.5948, 0.4281], [-1.9516, 5.5944, -4.5885], [-1.9299, 16.7511, -5.5611], [-1.958, 14.5197, -0.409], [-1.892, 14.4743, -9.7176], [7.7527, 8.9122, -4.5638], [-1.9179, 3.3787, -5.5436], [5.8257, 12.2731, 0.1178], [-3.8783, 8.9343, 0.4404], [-3.891, 8.9434, -4.5925], [-3.8671, 8.9312, -15.6744], [-3.8736, 6.7041, -10.5304], [5.7958, 12.2906, -4.4094], [-3.8822, 6.7091, -5.5442], [-5.8036, 10.0504, -10.5112], [3.8326, 15.6841, 0.5406], [3.9306, 15.6739, -4.4582], [-5.8139, 10.0744, -5.5578], [1.9554, 7.7667, -0.3398], [1.9368, 7.8529, -9.7175], [1.92, 18.9922, -4.5741], [-7.7321, 13.4176, -5.5445], [1.979, 16.7395, -10.4998], [1.9262, 5.5561, 0.4368], [1.9305, 5.5861, -4.5698], [1.9664, 16.7383, -5.461], [1.9919, 14.4864, -0.33], [1.9529, 14.5092, -9.668], [-7.7358, 8.9338, -4.592], [1.9297, 3.3536, -5.5374], [-0.0098, 20.1332, -10.4634], [-0.0035, 8.9186, 0.3937], [-0.0721, 8.8921, -4.6266], [-0.0178, 8.9266, -15.6734], [-0.0115, 6.7218, -10.5155], [0.0608, 17.8567, -9.7179], [0.027, 6.7003, 5.5427], [-0.0158, 6.6729, -5.5436], [7.7935, 6.7094, -10.4463], [-1.9638, 12.2669, 0.389], [-1.9459, 12.2965, -4.5742], [-1.9443, 12.2732, -15.6509], [-1.9286, 10.0513, -10.5101], [7.4792, 15.5228, 0.0439], [-1.9649, 10.0508, 5.5869], [-1.9668, 10.0649, -5.5412], [-3.8989, 13.3971, -10.4633], [5.8164, 7.8297, -9.7127], [-3.8679, 13.4869, 5.4798], [-3.8705, 13.4227, -5.567], [-3.8906, 11.1632, -0.4013], [-3.862, 11.1632, -9.697], [5.7973, 5.5744, -4.5909], [5.8148, 16.7896, -5.5089], [-5.8, 14.5151, -0.4038], [3.8383, 9.216, 0.0449], [3.8552, 8.9626, -4.5194], [3.842, 8.9571, -15.6476], [3.8624, 6.6806, -10.4735], [-5.7937, 12.2808, 0.4295], [-5.7997, 12.3005, -4.6111], [3.8665, 6.7222, -5.5014], [-7.7366, 6.7024, -10.5112], [1.8751, 12.2933, 0.5409], [1.9327, 12.2141, -4.4583], [1.9101, 12.2838, -15.6642], [1.929, 10.0736, -10.5076], [-7.7295, 15.6337, 0.4095], [1.9399, 10.0626, 5.5154], [1.9089, 10.0245, -5.5087], [-0.0007, 4.4682, -0.3645], [-0.0018, 15.6378, 0.3376], [0.001, 15.6364, -4.5556], [-0.0017, 15.6377, -15.621], [0.0344, 13.3715, -10.4997], [0.0204, 2.2555, 0.4368], [-0.0034, 13.406, 5.5366], [0.0292, 13.3835, -5.4611], [5.7893, 10.0662, -10.5097], [-3.8804, 15.6447, 0.4003], [-3.8673, 15.6446, -4.6159], [5.8019, 10.074, -5.4416], [3.8739, 13.4001, -10.5035], [-5.802, 7.8175, -9.7013], [3.8701, 13.4022, 5.4894], [3.868, 13.4034, -5.3412], [-1.9538, 7.8238, -0.4035], [-1.947, 7.8242, -9.7061], [-1.9404, 18.9822, -4.6158], [7.7185, 13.3938, -5.4417], [-5.8028, 16.7547, -2.4579], [-5.8242, 5.5925, -7.6862], [-0.0149, 11.149, 7.7082], [-0.1005, 11.1102, -17.9014], [-1.9384, 16.7559, -2.4477], [-1.9425, 5.5891, -7.7089], [-1.8978, 3.402, -2.4012], [7.7361, 8.9399, -7.6595], [-3.8696, 8.934, -12.5642], [-3.8861, 8.9491, -7.6862], [-3.8818, 6.7088, -2.4406], [5.7804, 12.2995, -7.5736], [-5.8029, 10.0541, -2.4495], [3.878, 15.6243, -7.5955], [-7.724, 13.4153, -2.4145], [1.9342, 18.9814, -7.6701], [1.9471, 16.7215, -2.3672], [1.8981, 5.6043, -7.6848], [1.9407, 3.3473, -2.4332], [-7.7343, 8.933, -7.6685], [-0.0068, 8.9378, -12.5558], [-0.0149, 8.9286, -7.6927], [-0.0257, 6.6443, -2.4012], [-0.005, 6.7009, 2.447], [-1.9383, 12.2674, -12.5208], [-1.9293, 12.2895, -7.67], [-1.969, 10.0704, -2.4178], [-1.931, 10.0493, 2.4583], [-3.8748, 13.4076, -2.4495], [-3.871, 13.4193, 2.4138], [5.9528, 17.1846, -2.4612], [5.8116, 5.5801, -7.729], [3.8362, 8.956, -12.5241], [3.8735, 8.9337, -7.6482], [3.879, 6.7247, -2.3981], [-5.8027, 12.4024, -7.795], [1.9331, 12.2843, -12.5558], [1.9497, 12.2845, -7.5955], [1.6358, 9.7082, -2.4607], [1.9422, 10.0472, 2.3775], [0.0362, 15.6159, -12.4946], [0.0092, 15.6316, -7.6654], [0.0338, 13.4082, -2.3673], [-0.0356, 13.4246, 2.4215], [5.9953, 9.9488, -2.3324], [-3.8766, 15.6816, -7.8375], [5.0286, 14.4598, -1.7147], [3.8992, 13.3855, 2.3401], [7.9234, 13.2892, -2.3321], [-1.9772, 18.9715, -7.8377], [3.5334, 11.8709, -1.7144]]}}}, "along c": {"the hops in one period of r²SCAN's route, each in some orientation and sense": [16, 12, 12, 16, 7, 14, 15, 15, 14, 7], "limiting hop": {"r²SCAN": 16, "PBEsol": 15, "RPBE": 16}, "migration barrier, eV": {"r²SCAN": 4.54, "PBEsol": 4.18, "RPBE": 3.99, "spread": "0.55 eV, or 13% of their mean size"}, "activation energy, with its formation, eV": {"r²SCAN": 7.34, "PBEsol": 7.23, "RPBE": 6.43, "spread": "0.91 eV, or 13% of their mean size"}, "r²SCAN migration volume": 0.2, "rates": {"r²SCAN unstable mode, i THz": 5.3, "r²SCAN Vineyard prefactor from form 1, in the fixed cell, THz": 16000.0, "doubt": "This prefactor is over a hundred times our hops' median. Higher saddles tend to have larger ones, as they soften more of the vibrations. We haven't tested whether the harmonic approximation holds there, so these rates may be far off.", "modes too soft to be harmonic, which count as 1.0 THz, with a slightly unstable one negative": [0.8], "prefactor with thermal expansion, as used, THz": 16000.0, "prefactor in a method with another limiting hop or lowest form, from r²SCAN's vibrations of those, with thermal expansion, as used, THz": {"PBEsol": 110000.0}, "log10 of the passages over one such saddle each way, per second, over the number of defects in the lowest form": {"100 °C": {"r²SCAN": -45.1, "PBEsol": -39.4, "RPBE": -37.6, "spread": 7.5}, "300 °C": {"r²SCAN": -23.7, "PBEsol": -19.7, "RPBE": -18.8, "spread": 4.9}, "400 °C": {"r²SCAN": -17.8, "PBEsol": -14.3, "RPBE": -13.6, "spread": 4.2}}}, "log10 of the defect's own diffusion coefficient at 300 °C, in cm²/s": {"r²SCAN": -38.0, "PBEsol": -34.1, "RPBE": -33.8}, "limiting saddle, in r²SCAN": {"moving atoms": [{"element": "Si", "off the straight line": 0.03, "neighbours": {"Ca": "2 at 2.66, 2 at 2.77", "Si": "1 at 3.15, 2 at 3.22, 2 at 3.33"}, "Bader charge": -0.92, "Bader volume": 29.1}, {"element": "Ca", "off the straight line": 0.09, "neighbours": {"Si": "1 at 2.77, 2 at 2.94, 2 at 3.04", "Ca": "1 at 3.13, 1 at 3.20"}, "Bader charge": 1.21, "Bader volume": 16.4}], "structure": {"elements, in order": "Si98Ca51", "positions": [[3.869, 11.1614, -0.4301], [3.8691, 11.1726, -9.6856], [-5.8036, 16.7444, -5.4934], [0.0614, 11.1326, -0.4662], [0.01, 11.1653, -9.7188], [-0.0392, 11.1961, -14.7413], [0.0115, 11.1712, 4.5962], [-1.9962, 16.717, -10.5729], [-1.9444, 5.5807, 0.3876], [-1.8951, 5.6116, -4.6347], [-1.9461, 16.7558, -5.5102], [-2.002, 14.5672, -0.2784], [-1.9497, 14.5112, -9.7044], [7.7387, 8.9368, -4.5915], [-1.8864, 3.3404, -5.5196], [5.8093, 14.5138, -0.4033], [-3.8799, 8.9342, 0.3821], [-3.843, 8.9622, -4.5787], [-3.8946, 8.9302, -15.6064], [-3.8645, 6.6142, -10.3791], [5.7895, 12.2751, 0.4002], [5.7978, 12.3094, -4.5872], [-3.8135, 6.753, -5.5187], [-5.8037, 10.1328, -10.5753], [3.8691, 15.5589, 0.4633], [3.8691, 15.6722, -4.6168], [-5.8036, 10.0565, -5.5103], [1.9401, 7.8229, -0.4277], [1.9347, 7.8187, -9.7212], [1.9913, 19.0465, -4.7177], [-7.7363, 13.4036, -5.503], [2.0234, 16.8056, -10.3554], [1.9218, 5.5979, 0.3943], [1.9514, 5.5886, -4.5822], [1.9029, 16.7749, -5.5266], [1.929, 14.5138, -0.4033], [1.9453, 14.5188, -9.7244], [-7.7643, 8.9623, -4.5787], [1.9601, 3.3456, -5.5], [0.0675, 20.1516, -10.3847], [0.015, 8.9267, 0.402], [-0.0004, 8.9369, -4.5914], [-0.0481, 8.9248, -15.6262], [0.0022, 6.7072, -10.5322], [-0.0778, 17.8305, -9.8382], [0.0004, 6.7251, 5.5614], [0.035, 6.6938, -5.556], [7.7361, 6.7072, -10.5321], [-1.8571, 12.2462, 0.2685], [-1.935, 12.3096, -4.5449], [-1.9695, 12.2783, -15.6626], [-1.9224, 10.0497, -10.5269], [7.7353, 15.6439, 0.4099], [-1.9218, 10.051, 5.5429], [-1.9261, 10.0933, -5.5128], [-3.8747, 13.4073, -10.5341], [5.8036, 7.8187, -9.7211], [-3.9255, 13.462, 5.3895], [-3.8709, 13.4036, -5.503], [-3.9582, 11.2211, -0.2487], [-3.8563, 11.1823, -9.7121], [5.7868, 5.5887, -4.5822], [5.8352, 16.7753, -5.5265], [-7.3738, 15.4112, 0.1725], [3.8691, 8.9352, 0.4091], [3.869, 8.9445, -4.6128], [3.8682, 8.8333, -17.4057], [3.8691, 6.6016, -10.4176], [-5.8038, 12.7257, 0.1455], [-5.8036, 12.2966, -4.55], [3.8691, 6.698, -5.54], [-7.7428, 6.6138, -10.3787], [1.9486, 12.2751, 0.4002], [1.9404, 12.3095, -4.5872], [1.8792, 12.3376, -15.625], [1.9562, 10.0635, -10.5453], [1.9449, 10.0428, 5.5587], [1.9288, 10.0705, -5.5432], [-0.012, 4.4651, -0.4204], [0.003, 15.6439, 0.4099], [-0.0128, 15.6355, -4.5635], [-0.0085, 15.6779, -15.6193], [-0.0076, 13.408, -10.5053], [-0.0045, 2.238, 0.3993], [0.0352, 13.4037, 5.5486], [-0.0087, 13.4118, -5.5118], [5.7821, 10.0635, -10.5452], [-4.233, 15.4119, 0.1724], [-3.8794, 15.6273, -4.5477], [5.8094, 10.0703, -5.5432], [3.8691, 13.3777, -10.5612], [-5.8037, 7.9157, -9.8398], [3.8691, 13.3851, 5.5718], [3.8692, 13.4426, -5.5595], [-1.927, 7.8234, -0.3987], [-1.9299, 7.8226, -9.7073], [-1.9697, 18.9884, -4.5578], [7.7468, 13.4119, -5.5119], [-5.8036, 16.7313, -2.325], [-5.8034, 5.964, -7.8488], [0.0286, 11.1593, 7.7073], [0.1002, 11.1282, -17.8334], [-1.9632, 16.744, -2.3992], [-2.0344, 5.5439, -7.7269], [-1.9529, 3.3591, -2.4862], [7.7433, 8.9302, -7.681], [-3.8702, 8.899, -12.4965], [-3.8317, 8.9712, -7.6761], [-3.7784, 6.7611, -2.4546], [5.7995, 12.3066, -7.6847], [-5.8036, 10.0726, -2.4115], [3.8691, 15.8013, -7.7458], [-7.723, 13.4224, -2.3325], [1.5353, 18.814, -7.7687], [1.9129, 16.7328, -2.4532], [1.9342, 5.5804, -7.6726], [1.9357, 3.3143, -2.3901], [-7.7755, 8.9712, -7.6761], [0.0184, 8.9437, -12.5926], [-0.005, 8.9303, -7.6809], [0.0079, 6.6986, -2.4568], [-0.0064, 6.7047, 2.4478], [-1.9424, 12.2832, -12.5633], [-1.9281, 12.2892, -7.6586], [-1.9606, 10.0815, -2.3995], [-1.9174, 10.0144, 2.4218], [-3.8843, 13.4225, -2.3324], [-3.4706, 13.2303, 2.338], [5.8253, 16.7328, -2.4531], [5.804, 5.5804, -7.6726], [3.8692, 8.6435, -12.3387], [3.8691, 8.9375, -7.6929], [3.869, 6.7262, -2.4737], [-5.8036, 12.2845, -7.6588], [1.8439, 12.3457, -12.561], [1.9387, 12.3067, -7.6846], [1.9494, 10.0499, -2.4753], [1.9392, 10.0433, 2.4539], [0.026, 15.6662, -12.5061], [-0.0173, 15.5987, -7.6847], [-0.0354, 13.4272, -2.3953], [0.0609, 13.4111, 2.4301], [5.7886, 10.0497, -2.4754], [-3.8738, 15.6279, -7.6525], [3.8691, 13.4158, -2.4474], [3.8691, 13.3692, 2.4791], [7.7735, 13.4271, -2.3953], [-1.9957, 18.9957, -7.6764], [-5.8035, 4.6726, -4.918]]}}}}, "in a cell of 96 sites, which isn't used": {"effective formation energy, eV": {"r²SCAN": 2.82, "PBEsol": 3.06, "RPBE": 2.46}, "migration barrier, eV": {"in the basal plane": {"r²SCAN": 2.73, "PBEsol": 2.41, "RPBE": 2.41}, "along c": {"r²SCAN": 4.69, "PBEsol": 4.32, "RPBE": 4.13}}}, "for reference, copper's vacancy, calculated alike": {"migration barrier, eV": {"r²SCAN": 0.81, "PBEsol": 0.82, "RPBE": 0.69}, "activation energy, with its formation, eV": {"r²SCAN": 1.96, "PBEsol": 2.07, "RPBE": 1.68}}, "doubts": ["Some of these results are doubtful; see the notes after them."], "notes_on_the_results": {"doubts": ["The potential's search left paths untried or unsettled that might be lower.", "From r²SCAN with 96 sites to r²SCAN with the 150 that are used, its barrier along c goes from 4.69 to 4.54 eV. That may come from the cell, or from a form or route that one search missed."]}, "run_times": ["r²SCAN relaxation of the crystal, and its stresses in each functional, in our DFT code (6 atoms): 189 s on 16 vCPUs (AMD EPYC).", "r²SCAN relaxation in our DFT code (96 atoms): 13 s on 16 vCPUs (AMD EPYC).", "r²SCAN single point, with a search for lower electronic states, in our DFT code, 7 runs (96 to 149 atoms): 115 to 572 s each on 16 vCPUs (AMD EPYC, Intel Xeon, Intel Xeon 6975P-C).", "PBEsol single point, with a search for lower electronic states, in our DFT code, 6 runs (96 to 149 atoms): 64 to 154 s each on 16 vCPUs (AMD EPYC, Intel Xeon, Intel Xeon 6975P-C).", "RPBE single point, with a search for lower electronic states, in our DFT code, 6 runs (96 to 149 atoms): 92 to 385 s each on 16 vCPUs (AMD EPYC, AMD EPYC 9755, Intel Xeon, Intel Xeon 6975P-C).", "r²SCAN vibrations in our DFT code, 8 runs (95 to 150 atoms): 14 to 382 s each on one H200.", "search for forms and paths on a learned potential, 2 runs (95 to 149 atoms): 10,234 to 14,187 s each on 16 vCPUs (AMD EPYC).", "r²SCAN single points on proposed structures in our DFT code, 8 runs (95 atoms): 10 to 18 s each on one H200.", "r²SCAN relaxation in our DFT code, 15 runs (95 to 150 atoms): 7 to 20 s each on one H200.", "r²SCAN climbing-image elastic band in our DFT code, 17 runs (95 atoms): 14 to 29 s each on one H200.", "r²SCAN single point, with a search for lower electronic states, in our DFT code, 28 runs (95 to 150 atoms): 11 to 26 s each on one H200.", "PBEsol single point, with a search for lower electronic states, in our DFT code, 28 runs (95 to 150 atoms): 9 to 21 s each on one H200.", "RPBE single point, with a search for lower electronic states, in our DFT code, 28 runs (95 to 150 atoms): 10 to 19 s each on one H200.", "r²SCAN single points on proposed structures in our DFT code, 11 runs (149 atoms): 8 to 24 s each on one H100.", "r²SCAN relaxation in our DFT code, 19 runs (149 atoms): 9 to 17 s each on one H100.", "r²SCAN climbing-image elastic band in our DFT code, 22 runs (149 atoms): 26 to 128 s each on one H100.", "PBEsol single point, with a search for lower electronic states, in our DFT code, 23 runs (149 atoms): 12 to 25 s each on one H100.", "r²SCAN single point, with a search for lower electronic states, in our DFT code, 22 runs (149 atoms): 15 to 33 s each on one H100.", "RPBE single point, with a search for lower electronic states, in our DFT code, 23 runs (149 atoms): 12 to 33 s each on one H100.", "r²SCAN vibrations, for some of the atoms, in our DFT code, 29 runs (149 atoms): 116 to 161 s each on one H100.", "r²SCAN vibrations, for some of the atoms, in our DFT code, 6 runs (149 atoms): 4,058 to 9,955 s each on 16 vCPUs (AMD EPYC, AMD EPYC 9755, Intel Xeon 6975P-C).", "search for forms and paths on a learned potential (149 atoms): 8,903 s on 32 vCPUs (AMD EPYC)."]}